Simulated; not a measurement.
{"series": "Thermal ALD on Co(0001) from Co(acac)2", "what_changes": "the co-reactant", "about": "These values are gathered from the members' own records, and the series may have further members that aren't given here. A pair of members is compared in the methods that have both. The methods disagree on it if two put it in opposite orders, each by more than any stated margin, and it's otherwise too close to tell if one is within that margin. Signs are counted likewise. A percentage is null where the mean size is within the margin. Agreement between methods doesn't show that they're right.", "quantities": [{"quantity": "the lowest temperature at which the film grows, limited or not, in K", "methods_and_checks": ["Our own mean-field simulations of thermal ALD on one face of the film, every 25 °C from 50 to 650 °C, with rate constants from plane-wave DFT: rev-vdW-DF2's structures and vibrations, and each functional's single points. Doses are 10 Pa of the precursor for 2 s and 100 Pa of each co-reactant for 10 s. optB88-vdW is close kin to rev-vdW-DF2, and RPBE has no dispersion, which can give a molecule a false barrier to landing. The model has only the film's own surface and buries free carbon only where a quantity says so, so it can miss the decomposition that ends a real window. It assumes that by-products never return, so that an uphill cycle can run, that a dose of Si or B limits itself, and that just one layer of a compound film can react in a cycle, and mixes freely. It also assumes that H and a co-reactant's own species don't crowd the precursor's, though in DFT's layers they do. Many windows rest on that, so a note gives rev-vdW-DF2's value with shared crowding where it differs. Each cycle has its own list of steps, whose choice can change a carbon-bearing precursor's growth hundreds of times, and decide whether there is any. A full layer can jam, since a step's products need their whole size in it, which can give a false lack of growth. Growth can be very sensitive to those sizes: making one residue 7% smaller cut one cycle's a hundredfold, and giving fragments that differ only in H their own sizes, in place of one, moved some onsets by over 200 K, in several functionals alike. Growth counts as the film's where it's near its composition, the precursor doesn't go on depositing with its residues, and no one foreign solid stays favoured, with over one atom a nm² of its foreign elements on the face, through all the doses (in unlimited growth, the precursor's) of the last cycle, or of most of the last ones where they swing. One usually is after some dose, so a real film may be impure. Growth doesn't count as self-limited where a longer dose of the precursor, or of a co-reactant with Al or Zn, was found to raise the deposit steeply, to several layers. All four functionals put every checked deposition from a halide, a carbonyl or RuO4 too far uphill, by about half of its enthalpy's mean size, so a lack of growth, or etching, may be false even where they agree. This model missed our pass mark against published processes (70% of each outcome right, and temperatures within 50 K, better than guessing their median and 75% in order). So did an earlier version, whose cases guided its changes. It ran at its own doses, on flat faces, and is fitted to no case, but wasn't built blind to any. Growth counted, self-limited or not, at any temperature that the paper tried, unless one foreign solid stayed favoured. The figures are rev-vdW-DF2's. Its new cases are too few for a pass. Of 6 processes that grew the metal, it grew it in 3, but all of those are just old cases with one more dose. In 6 that grew an oxide or a nitride, it grew no metal, but nothing else either. For 7 precursors, its temperatures of decomposition were a mean 219 K from the published ones (42% of the absolute temperature; +162 K with its sign), or 120 K (23%; +40 K) if their carbon can become graphite, against 85 K for guessing their median. Many of the published ones are only upper bounds, and one is disputed. On the old cases, which are no test of the changes, it grew the metal in 19 of the 24 that did (RPBE in 4, and rev-vdW-DF2 in 2 if every adsorbate crowds every other), and wrongly in 3 of the 11 that didn't. It was off by 78 K (16%; +58 K) in 18 lowest reported temperatures of growth, against 47 K for guessing, and by 267 K (50%; +255 K) in 8 of decomposition, or 126 K (24%; +37 K) with graphite, against 86 K. Temperatures outside 50 to 650 °C count as those ends, and without graphite 9 of the 15 precursors didn't decompose below 650 °C. Most of the processes that grew the metal burn the ligands of Ru, Rh or Ir, and none confirms the model's growth from a chloride, or of a silicide or an aluminide. The model also missed our pass mark on published processes for Co, Cu, Ni, Pt, W and four nitrides, with no silicide or aluminide among them. They were listed beforehand, but the model was then changed after runs on closely related cycles, and a few weren't calculated. In rev-vdW-DF2 it grew the metal in 13 of 15 that did (7 if every adsorbate crowds every other, and 4 in RPBE), though two of those were only a Cu precursor's own decomposition. The count stayed at 13 until more of nitrogen's steps were added, which made it 14, but that came after these results had been seen, so the gain is no test. It grew the metal in just 2 of 12 more that had been set aside as poorer tests. It grew a conducting nitride in 2 of 10 that did, and only from 450 °C. Of 28 that gave an oxide, another nitride or nothing, it wrongly grew the conductor in 11 (4 with that crowding), and nothing in 14. With O₂ or O₃ as the only co-reactant, all 12 processes of Co, Cu, Ni and W really gave oxides, but it gave the metal in 7. It was off by a mean 122 K (23% of the absolute temperature; +89 K with its sign) in 11 lowest reported temperatures of growth, most of all on the nitrides, against 79 K for guessing their median. In 11 temperatures of decomposition, many only bounds and none on Cu or Ni, it was off by 264 K (51%; +264 K), or 135 K (26%; +84 K) with graphite, against 66 K. Those figures count as 650 °C the 2 that didn't grow below that, and the 7 that didn't decompose (1 with graphite)."], "members": [{"member": "(CH3)2NNH2", "note": "None up to 923 K in rev-vdW-DF2, r²SCAN+rVV10, optB88-vdW and RPBE. With no Hubbard U, rev-vdW-DF2 forms CoO from its elements with a static energy of -1.58 eV, 32% less in size than r²SCAN+rVV10's -2.33, so it may miss an oxide. The precursor's carbon has no sink in the model's main runs, so any that stays shuts the face, and limits the growth by assumption. A lack of deposition by the precursor alone, or a window's upper end, is therefore no sign that it's stable. In the other limit, if its carbon can also become graphite with no barrier, which may be too easy, the precursor alone first goes on depositing at 150 °C in rev-vdW-DF2. Only bare C atoms and chains become graphite, so any other fragments can jam the face, and delay that by over 100 K. Each functional takes free Co(acac)2 at its own lowest spin, with 1 unpaired electron in rev-vdW-DF2, but 3 in r²SCAN+rVV10. On the face they all began from rev-vdW-DF2's spin, so one that favours another may bind it too weakly, by up to several tenths of an eV. Near or below the simulated amounts of C*, DFT's layers rebuild the face or react, so their saturation is unsure, and a real face may go on reacting."}, {"member": "(CH3)3CNH2", "note": "None up to 923 K in rev-vdW-DF2, r²SCAN+rVV10, optB88-vdW and RPBE. With no Hubbard U, rev-vdW-DF2 forms CoO from its elements with a static energy of -1.58 eV, 32% less in size than r²SCAN+rVV10's -2.33, so it may miss an oxide. The precursor's carbon has no sink in the model's main runs, so any that stays shuts the face, and limits the growth by assumption. A lack of deposition by the precursor alone, or a window's upper end, is therefore no sign that it's stable. In the other limit, if its carbon can also become graphite with no barrier, which may be too easy, the precursor alone first goes on depositing at 150 °C in rev-vdW-DF2. Only bare C atoms and chains become graphite, so any other fragments can jam the face, and delay that by over 100 K. Each functional takes free Co(acac)2 at its own lowest spin, with 1 unpaired electron in rev-vdW-DF2, but 3 in r²SCAN+rVV10. On the face they all began from rev-vdW-DF2's spin, so one that favours another may bind it too weakly, by up to several tenths of an eV. Near or below the simulated amounts of C*, DFT's layers rebuild the face or react, so their saturation is unsure, and a real face may go on reacting."}, {"member": "Al(CH3)3", "note": "None up to 923 K in rev-vdW-DF2, r²SCAN+rVV10, optB88-vdW and RPBE. With no Hubbard U, rev-vdW-DF2 forms CoO from its elements with a static energy of -1.58 eV, 32% less in size than r²SCAN+rVV10's -2.33, so it may miss an oxide. The precursor's carbon has no sink in the model's main runs, so any that stays shuts the face, and limits the growth by assumption. A lack of deposition by the precursor alone, or a window's upper end, is therefore no sign that it's stable. In the other limit, if its carbon can also become graphite with no barrier, which may be too easy, the precursor alone first goes on depositing at 150 °C in rev-vdW-DF2. Only bare C atoms and chains become graphite, so any other fragments can jam the face, and delay that by over 100 K. Each functional takes free Co(acac)2 at its own lowest spin, with 1 unpaired electron in rev-vdW-DF2, but 3 in r²SCAN+rVV10. On the face they all began from rev-vdW-DF2's spin, so one that favours another may bind it too weakly, by up to several tenths of an eV. Near or below the simulated amounts of C*, DFT's layers rebuild the face or react, so their saturation is unsure, and a real face may go on reacting."}, {"member": "AlH3(N(CH3)3)", "note": "None up to 923 K in rev-vdW-DF2, r²SCAN+rVV10, optB88-vdW and RPBE. With no Hubbard U, rev-vdW-DF2 forms CoO from its elements with a static energy of -1.58 eV, 32% less in size than r²SCAN+rVV10's -2.33, so it may miss an oxide. The precursor's carbon has no sink in the model's main runs, so any that stays shuts the face, and limits the growth by assumption. A lack of deposition by the precursor alone, or a window's upper end, is therefore no sign that it's stable. In the other limit, if its carbon can also become graphite with no barrier, which may be too easy, the precursor alone first goes on depositing at 150 °C in rev-vdW-DF2. Only bare C atoms and chains become graphite, so any other fragments can jam the face, and delay that by over 100 K. Each functional takes free Co(acac)2 at its own lowest spin, with 1 unpaired electron in rev-vdW-DF2, but 3 in r²SCAN+rVV10. On the face they all began from rev-vdW-DF2's spin, so one that favours another may bind it too weakly, by up to several tenths of an eV. Near or below the simulated amounts of C*, DFT's layers rebuild the face or react, so their saturation is unsure, and a real face may go on reacting."}, {"member": "B2H6", "note": "None up to 923 K in rev-vdW-DF2, r²SCAN+rVV10, optB88-vdW and RPBE. With no Hubbard U, rev-vdW-DF2 forms CoO from its elements with a static energy of -1.58 eV, 32% less in size than r²SCAN+rVV10's -2.33, so it may miss an oxide. The precursor's carbon has no sink in the model's main runs, so any that stays shuts the face, and limits the growth by assumption. A lack of deposition by the precursor alone, or a window's upper end, is therefore no sign that it's stable. In the other limit, if its carbon can also become graphite with no barrier, which may be too easy, the precursor alone first goes on depositing at 150 °C in rev-vdW-DF2. Only bare C atoms and chains become graphite, so any other fragments can jam the face, and delay that by over 100 K. Each functional takes free Co(acac)2 at its own lowest spin, with 1 unpaired electron in rev-vdW-DF2, but 3 in r²SCAN+rVV10. On the face they all began from rev-vdW-DF2's spin, so one that favours another may bind it too weakly, by up to several tenths of an eV. Near or below the simulated amounts of B* and C*, DFT's layers rebuild the face or react, so their saturation is unsure, and a real face may go on reacting."}, {"member": "CH3CH(CH3)OH", "note": "None up to 923 K in rev-vdW-DF2, r²SCAN+rVV10, optB88-vdW and RPBE. With no Hubbard U, rev-vdW-DF2 forms CoO from its elements with a static energy of -1.58 eV, 32% less in size than r²SCAN+rVV10's -2.33, so it may miss an oxide. The precursor's carbon has no sink in the model's main runs, so any that stays shuts the face, and limits the growth by assumption. A lack of deposition by the precursor alone, or a window's upper end, is therefore no sign that it's stable. In the other limit, if its carbon can also become graphite with no barrier, which may be too easy, the precursor alone first goes on depositing at 150 °C in rev-vdW-DF2. Only bare C atoms and chains become graphite, so any other fragments can jam the face, and delay that by over 100 K. Each functional takes free Co(acac)2 at its own lowest spin, with 1 unpaired electron in rev-vdW-DF2, but 3 in r²SCAN+rVV10. On the face they all began from rev-vdW-DF2's spin, so one that favours another may bind it too weakly, by up to several tenths of an eV. Near or below the simulated amounts of C*, DFT's layers rebuild the face or react, so their saturation is unsure, and a real face may go on reacting."}, {"member": "CH3CH2I and then H2", "note": "None up to 923 K in RPBE. With shared crowding, 498 K. The cycles already deposit from 423 K in rev-vdW-DF2 (solid C), 448 K in r²SCAN+rVV10 (solid C) and 423 K in optB88-vdW (solid C), and only the favouring of that solid keeps this from counting. How much of it would form wasn't calculated. At 350 °C rev-vdW-DF2 favours solid C after Co(acac)2, by 0.82 eV an atom; and C after CH3CH2I, by 1.04 eV an atom. The model keeps such atoms on top, for another dose to remove, so a real film may be less pure, or that solid. With no Hubbard U, rev-vdW-DF2 forms CoO from its elements with a static energy of -1.58 eV, 32% less in size than r²SCAN+rVV10's -2.33, so it may miss an oxide. The precursor's carbon has no sink in the model's main runs, so any that stays shuts the face, and limits the growth by assumption. A lack of deposition by the precursor alone, or a window's upper end, is therefore no sign that it's stable. In the other limit, if its carbon can also become graphite with no barrier, which may be too easy, the precursor alone first goes on depositing at 150 °C in rev-vdW-DF2. Only bare C atoms and chains become graphite, so any other fragments can jam the face, and delay that by over 100 K. Each functional takes free Co(acac)2 at its own lowest spin, with 1 unpaired electron in rev-vdW-DF2, but 3 in r²SCAN+rVV10. On the face they all began from rev-vdW-DF2's spin, so one that favours another may bind it too weakly, by up to several tenths of an eV. Up to 400 °C the film is etched as CoI2 in only some functionals (350 to 400 °C in RPBE), so that may be their error. Near or below the simulated amounts of C*, DFT's layers rebuild the face or react, so their saturation is unsure, and a real face may go on reacting.", "rev-vdW-DF2": 573.0, "r²SCAN+rVV10": 623.0, "optB88-vdW": 523.0}, {"member": "CH3CH2OH", "note": "None up to 923 K in rev-vdW-DF2, r²SCAN+rVV10, optB88-vdW and RPBE. With no Hubbard U, rev-vdW-DF2 forms CoO from its elements with a static energy of -1.58 eV, 32% less in size than r²SCAN+rVV10's -2.33, so it may miss an oxide. The precursor's carbon has no sink in the model's main runs, so any that stays shuts the face, and limits the growth by assumption. A lack of deposition by the precursor alone, or a window's upper end, is therefore no sign that it's stable. In the other limit, if its carbon can also become graphite with no barrier, which may be too easy, the precursor alone first goes on depositing at 150 °C in rev-vdW-DF2. Only bare C atoms and chains become graphite, so any other fragments can jam the face, and delay that by over 100 K. Each functional takes free Co(acac)2 at its own lowest spin, with 1 unpaired electron in rev-vdW-DF2, but 3 in r²SCAN+rVV10. On the face they all began from rev-vdW-DF2's spin, so one that favours another may bind it too weakly, by up to several tenths of an eV. Near or below the simulated amounts of C*, DFT's layers rebuild the face or react, so their saturation is unsure, and a real face may go on reacting."}, {"member": "CH3OH", "note": "None up to 923 K in rev-vdW-DF2, r²SCAN+rVV10, optB88-vdW and RPBE. With no Hubbard U, rev-vdW-DF2 forms CoO from its elements with a static energy of -1.58 eV, 32% less in size than r²SCAN+rVV10's -2.33, so it may miss an oxide. The precursor's carbon has no sink in the model's main runs, so any that stays shuts the face, and limits the growth by assumption. A lack of deposition by the precursor alone, or a window's upper end, is therefore no sign that it's stable. In the other limit, if its carbon can also become graphite with no barrier, which may be too easy, the precursor alone first goes on depositing at 150 °C in rev-vdW-DF2. Only bare C atoms and chains become graphite, so any other fragments can jam the face, and delay that by over 100 K. Each functional takes free Co(acac)2 at its own lowest spin, with 1 unpaired electron in rev-vdW-DF2, but 3 in r²SCAN+rVV10. On the face they all began from rev-vdW-DF2's spin, so one that favours another may bind it too weakly, by up to several tenths of an eV. Near or below the simulated amounts of C*, DFT's layers rebuild the face or react, so their saturation is unsure, and a real face may go on reacting."}, {"member": "H2", "note": "None up to 923 K in RPBE. With shared crowding, 473 K. The cycles already deposit from 423 K in rev-vdW-DF2 (solid C), 448 K in r²SCAN+rVV10 (solid C) and 423 K in optB88-vdW (solid C), and only the favouring of that solid keeps this from counting. How much of it would form wasn't calculated. At 350 °C rev-vdW-DF2 favours solid C after Co(acac)2, by 0.82 eV an atom. The model keeps such atoms on top, for another dose to remove, so a real film may be less pure, or that solid. With no Hubbard U, rev-vdW-DF2 forms CoO from its elements with a static energy of -1.58 eV, 32% less in size than r²SCAN+rVV10's -2.33, so it may miss an oxide. The precursor's carbon has no sink in the model's main runs, so any that stays shuts the face, and limits the growth by assumption. A lack of deposition by the precursor alone, or a window's upper end, is therefore no sign that it's stable. In the other limit, if its carbon can also become graphite with no barrier, which may be too easy, the precursor alone first goes on depositing at 150 °C in rev-vdW-DF2. Only bare C atoms and chains become graphite, so any other fragments can jam the face, and delay that by over 100 K. Each functional takes free Co(acac)2 at its own lowest spin, with 1 unpaired electron in rev-vdW-DF2, but 3 in r²SCAN+rVV10. On the face they all began from rev-vdW-DF2's spin, so one that favours another may bind it too weakly, by up to several tenths of an eV. Near or below the simulated amounts of C*, DFT's layers rebuild the face or react, so their saturation is unsure, and a real face may go on reacting.", "rev-vdW-DF2": 573.0, "r²SCAN+rVV10": 623.0, "optB88-vdW": 523.0}, {"member": "H2O", "note": "None up to 923 K in RPBE. With shared crowding, none. The cycles already deposit from 473 K in rev-vdW-DF2 (solid C), 498 K in r²SCAN+rVV10 (solid C) and 473 K in optB88-vdW (solid C), and only the favouring of that solid keeps this from counting. How much of it would form wasn't calculated. At 325 °C rev-vdW-DF2 favours solid C after Co(acac)2, by 0.84 eV an atom; and Co3O4 after H2O, by 0.27 eV an atom. The model keeps such atoms on top, for another dose to remove, so a real film may be less pure, or that solid. With no Hubbard U, rev-vdW-DF2 forms CoO from its elements with a static energy of -1.58 eV, 32% less in size than r²SCAN+rVV10's -2.33, so it may miss an oxide. The precursor's carbon has no sink in the model's main runs, so any that stays shuts the face, and limits the growth by assumption. A lack of deposition by the precursor alone, or a window's upper end, is therefore no sign that it's stable. In the other limit, if its carbon can also become graphite with no barrier, which may be too easy, the precursor alone first goes on depositing at 150 °C in rev-vdW-DF2. Only bare C atoms and chains become graphite, so any other fragments can jam the face, and delay that by over 100 K. Each functional takes free Co(acac)2 at its own lowest spin, with 1 unpaired electron in rev-vdW-DF2, but 3 in r²SCAN+rVV10. On the face they all began from rev-vdW-DF2's spin, so one that favours another may bind it too weakly, by up to several tenths of an eV. Near or below the simulated amounts of C*, DFT's layers rebuild the face or react, so their saturation is unsure, and a real face may go on reacting.", "rev-vdW-DF2": 523.0, "r²SCAN+rVV10": 598.0, "optB88-vdW": 548.0}, {"member": "H2O2", "note": "None up to 923 K in RPBE. With shared crowding, none. The cycles already deposit from 498 K in rev-vdW-DF2 (solid C), 473 K in r²SCAN+rVV10 (solid C) and 498 K in optB88-vdW (solid C), and only the favouring of that solid keeps this from counting. How much of it would form wasn't calculated. At 325 °C rev-vdW-DF2 favours solid C after Co(acac)2, by 0.84 eV an atom; and Co3O4 after H2O2, by 0.18 eV an atom. The model keeps such atoms on top, for another dose to remove, so a real film may be less pure, or that solid. With no Hubbard U, rev-vdW-DF2 forms CoO from its elements with a static energy of -1.58 eV, 32% less in size than r²SCAN+rVV10's -2.33, so it may miss an oxide. The precursor's carbon has no sink in the model's main runs, so any that stays shuts the face, and limits the growth by assumption. A lack of deposition by the precursor alone, or a window's upper end, is therefore no sign that it's stable. In the other limit, if its carbon can also become graphite with no barrier, which may be too easy, the precursor alone first goes on depositing at 150 °C in rev-vdW-DF2. Only bare C atoms and chains become graphite, so any other fragments can jam the face, and delay that by over 100 K. Each functional takes free Co(acac)2 at its own lowest spin, with 1 unpaired electron in rev-vdW-DF2, but 3 in r²SCAN+rVV10. On the face they all began from rev-vdW-DF2's spin, so one that favours another may bind it too weakly, by up to several tenths of an eV. Near or below the simulated amounts of C*, DFT's layers rebuild the face or react, so their saturation is unsure, and a real face may go on reacting.", "rev-vdW-DF2": 523.0, "r²SCAN+rVV10": 548.0, "optB88-vdW": 523.0}, {"member": "HCHO", "note": "None up to 923 K in rev-vdW-DF2, r²SCAN+rVV10, optB88-vdW and RPBE. The cycles already deposit from 673 K in rev-vdW-DF2 (solid C) and 448 K in optB88-vdW (solid C), and only the favouring of that solid keeps this from counting. How much of it would form wasn't calculated. With no Hubbard U, rev-vdW-DF2 forms CoO from its elements with a static energy of -1.58 eV, 32% less in size than r²SCAN+rVV10's -2.33, so it may miss an oxide. The precursor's carbon has no sink in the model's main runs, so any that stays shuts the face, and limits the growth by assumption. A lack of deposition by the precursor alone, or a window's upper end, is therefore no sign that it's stable. In the other limit, if its carbon can also become graphite with no barrier, which may be too easy, the precursor alone first goes on depositing at 150 °C in rev-vdW-DF2. Only bare C atoms and chains become graphite, so any other fragments can jam the face, and delay that by over 100 K. Each functional takes free Co(acac)2 at its own lowest spin, with 1 unpaired electron in rev-vdW-DF2, but 3 in r²SCAN+rVV10. On the face they all began from rev-vdW-DF2's spin, so one that favours another may bind it too weakly, by up to several tenths of an eV. Near or below the simulated amounts of C*, DFT's layers rebuild the face or react, so their saturation is unsure, and a real face may go on reacting."}, {"member": "HCOOH", "note": "None up to 923 K in RPBE. With shared crowding, 673 K. The cycles already deposit from 548 K in rev-vdW-DF2 (solid C), 548 K in r²SCAN+rVV10 (solid C) and 523 K in optB88-vdW (solid C), and only the favouring of that solid keeps this from counting. How much of it would form wasn't calculated. At 375 °C rev-vdW-DF2 favours solid C after Co(acac)2, by 0.81 eV an atom. The model keeps such atoms on top, for another dose to remove, so a real film may be less pure, or that solid. With no Hubbard U, rev-vdW-DF2 forms CoO from its elements with a static energy of -1.58 eV, 32% less in size than r²SCAN+rVV10's -2.33, so it may miss an oxide. The precursor's carbon has no sink in the model's main runs, so any that stays shuts the face, and limits the growth by assumption. A lack of deposition by the precursor alone, or a window's upper end, is therefore no sign that it's stable. In the other limit, if its carbon can also become graphite with no barrier, which may be too easy, the precursor alone first goes on depositing at 150 °C in rev-vdW-DF2. Only bare C atoms and chains become graphite, so any other fragments can jam the face, and delay that by over 100 K. In r²SCAN+rVV10 the equations couldn't be integrated at some temperatures up to 400 °C, which count as giving no growth. Each functional takes free Co(acac)2 at its own lowest spin, with 1 unpaired electron in rev-vdW-DF2, but 3 in r²SCAN+rVV10. On the face they all began from rev-vdW-DF2's spin, so one that favours another may bind it too weakly, by up to several tenths of an eV. At 325 °C in r²SCAN+rVV10 the cycles don't settle, but swing, and their mean is given. Such swings need the model's uniform layer, and may not be real. Near or below the simulated amounts of C*, DFT's layers rebuild the face or react, so their saturation is unsure, and a real face may go on reacting.", "rev-vdW-DF2": 598.0, "r²SCAN+rVV10": 723.0, "optB88-vdW": 573.0}, {"member": "HI and then H2", "note": "None up to 923 K in RPBE. With shared crowding, 723 K. The cycles already deposit from 423 K in rev-vdW-DF2 (solid C), 448 K in r²SCAN+rVV10 (solid C) and 423 K in optB88-vdW (solid C), and only the favouring of that solid keeps this from counting. How much of it would form wasn't calculated. At 350 °C rev-vdW-DF2 favours solid C after Co(acac)2, by 0.82 eV an atom; and C after HI, by 0.76 eV an atom. The model keeps such atoms on top, for another dose to remove, so a real film may be less pure, or that solid. With no Hubbard U, rev-vdW-DF2 forms CoO from its elements with a static energy of -1.58 eV, 32% less in size than r²SCAN+rVV10's -2.33, so it may miss an oxide. The precursor's carbon has no sink in the model's main runs, so any that stays shuts the face, and limits the growth by assumption. A lack of deposition by the precursor alone, or a window's upper end, is therefore no sign that it's stable. In the other limit, if its carbon can also become graphite with no barrier, which may be too easy, the precursor alone first goes on depositing at 150 °C in rev-vdW-DF2. Only bare C atoms and chains become graphite, so any other fragments can jam the face, and delay that by over 100 K. Each functional takes free Co(acac)2 at its own lowest spin, with 1 unpaired electron in rev-vdW-DF2, but 3 in r²SCAN+rVV10. On the face they all began from rev-vdW-DF2's spin, so one that favours another may bind it too weakly, by up to several tenths of an eV. Up to 400 °C the film is etched as CoI2 in only some functionals (350 to 400 °C in r²SCAN+rVV10; 250 to 400 °C in RPBE), so that may be their error. Near or below the simulated amounts of C*, DFT's layers rebuild the face or react, so their saturation is unsure, and a real face may go on reacting.", "rev-vdW-DF2": 573.0, "r²SCAN+rVV10": 598.0, "optB88-vdW": 523.0}, {"member": "N2O", "note": "None up to 923 K in RPBE. With shared crowding, none. The cycles already deposit from 498 K in rev-vdW-DF2 (solid C), 448 K in r²SCAN+rVV10 (solid C) and 498 K in optB88-vdW (solid C), and only the favouring of that solid keeps this from counting. How much of it would form wasn't calculated. At 350 °C rev-vdW-DF2 favours solid C after Co(acac)2, by 0.83 eV an atom; and Co3O4 after N2O, by 0.19 eV an atom. The model keeps such atoms on top, for another dose to remove, so a real film may be less pure, or that solid. With no Hubbard U, rev-vdW-DF2 forms CoO from its elements with a static energy of -1.58 eV, 32% less in size than r²SCAN+rVV10's -2.33, so it may miss an oxide. The precursor's carbon has no sink in the model's main runs, so any that stays shuts the face, and limits the growth by assumption. A lack of deposition by the precursor alone, or a window's upper end, is therefore no sign that it's stable. In the other limit, if its carbon can also become graphite with no barrier, which may be too easy, the precursor alone first goes on depositing at 150 °C in rev-vdW-DF2. Only bare C atoms and chains become graphite, so any other fragments can jam the face, and delay that by over 100 K. Each functional takes free Co(acac)2 at its own lowest spin, with 1 unpaired electron in rev-vdW-DF2, but 3 in r²SCAN+rVV10. On the face they all began from rev-vdW-DF2's spin, so one that favours another may bind it too weakly, by up to several tenths of an eV. Near or below the simulated amounts of C*, DFT's layers rebuild the face or react, so their saturation is unsure, and a real face may go on reacting.", "rev-vdW-DF2": 548.0, "r²SCAN+rVV10": 548.0, "optB88-vdW": 548.0}, {"member": "NH3", "note": "None up to 923 K in RPBE. With shared crowding, 748 K. The cycles already deposit from 548 K in rev-vdW-DF2 (solid C), 623 K in r²SCAN+rVV10 (solid C) and 548 K in optB88-vdW (solid C), and only the favouring of that solid keeps this from counting. How much of it would form wasn't calculated. At 375 °C rev-vdW-DF2 favours solid C after Co(acac)2, by 0.83 eV an atom. The model keeps such atoms on top, for another dose to remove, so a real film may be less pure, or that solid. With no Hubbard U, rev-vdW-DF2 forms CoO from its elements with a static energy of -1.58 eV, 32% less in size than r²SCAN+rVV10's -2.33, so it may miss an oxide. The precursor's carbon has no sink in the model's main runs, so any that stays shuts the face, and limits the growth by assumption. A lack of deposition by the precursor alone, or a window's upper end, is therefore no sign that it's stable. In the other limit, if its carbon can also become graphite with no barrier, which may be too easy, the precursor alone first goes on depositing at 150 °C in rev-vdW-DF2. Only bare C atoms and chains become graphite, so any other fragments can jam the face, and delay that by over 100 K. Each functional takes free Co(acac)2 at its own lowest spin, with 1 unpaired electron in rev-vdW-DF2, but 3 in r²SCAN+rVV10. On the face they all began from rev-vdW-DF2's spin, so one that favours another may bind it too weakly, by up to several tenths of an eV. Near or below the simulated amounts of C*, DFT's layers rebuild the face or react, so their saturation is unsure, and a real face may go on reacting.", "rev-vdW-DF2": 648.0, "r²SCAN+rVV10": 673.0, "optB88-vdW": 648.0}, {"member": "NH3 and then H2", "note": "None up to 923 K in RPBE. With shared crowding, 498 K. The cycles already deposit from 423 K in rev-vdW-DF2 (solid C), 448 K in r²SCAN+rVV10 (solid C) and 423 K in optB88-vdW (solid C), and only the favouring of that solid keeps this from counting. How much of it would form wasn't calculated. At 350 °C rev-vdW-DF2 favours solid C after Co(acac)2, by 0.82 eV an atom; and C after NH3, by 0.48 eV an atom. The model keeps such atoms on top, for another dose to remove, so a real film may be less pure, or that solid. With no Hubbard U, rev-vdW-DF2 forms CoO from its elements with a static energy of -1.58 eV, 32% less in size than r²SCAN+rVV10's -2.33, so it may miss an oxide. The precursor's carbon has no sink in the model's main runs, so any that stays shuts the face, and limits the growth by assumption. A lack of deposition by the precursor alone, or a window's upper end, is therefore no sign that it's stable. In the other limit, if its carbon can also become graphite with no barrier, which may be too easy, the precursor alone first goes on depositing at 150 °C in rev-vdW-DF2. Only bare C atoms and chains become graphite, so any other fragments can jam the face, and delay that by over 100 K. Each functional takes free Co(acac)2 at its own lowest spin, with 1 unpaired electron in rev-vdW-DF2, but 3 in r²SCAN+rVV10. On the face they all began from rev-vdW-DF2's spin, so one that favours another may bind it too weakly, by up to several tenths of an eV. Near or below the simulated amounts of C*, DFT's layers rebuild the face or react, so their saturation is unsure, and a real face may go on reacting.", "rev-vdW-DF2": 573.0, "r²SCAN+rVV10": 598.0, "optB88-vdW": 523.0}, {"member": "O2", "note": "None up to 923 K in RPBE. With shared crowding, none. The cycles already deposit from 498 K in rev-vdW-DF2 (solid Co3O4), 448 K in r²SCAN+rVV10 (solid Co3O4) and 523 K in optB88-vdW (solid Co3O4), and only the favouring of that solid keeps this from counting. How much of it would form wasn't calculated. At 325 °C rev-vdW-DF2 favours solid C after Co(acac)2, by 0.84 eV an atom; and Co3O4 after O2, by 0.71 eV an atom. The model keeps such atoms on top, for another dose to remove, so a real film may be less pure, or that solid. With O2 or O3 alone, all 12 checked published processes of Co, Cu, Ni and W gave oxides, which can't grow in these cycles, so the growth of metallic Co is probably false. With no Hubbard U, rev-vdW-DF2 forms CoO from its elements with a static energy of -1.58 eV, 32% less in size than r²SCAN+rVV10's -2.33, so it may miss an oxide. The precursor's carbon has no sink in the model's main runs, so any that stays shuts the face, and limits the growth by assumption. A lack of deposition by the precursor alone, or a window's upper end, is therefore no sign that it's stable. In the other limit, if its carbon can also become graphite with no barrier, which may be too easy, the precursor alone first goes on depositing at 150 °C in rev-vdW-DF2. Only bare C atoms and chains become graphite, so any other fragments can jam the face, and delay that by over 100 K. CoO leaves as fast as its vapour pressure in the model allows at 650 °C in RPBE. That rate is an upper bound, and the pressure can be several powers of ten off, so any etching, onset or end of growth there is unsure. Each functional takes free Co(acac)2 at its own lowest spin, with 1 unpaired electron in rev-vdW-DF2, but 3 in r²SCAN+rVV10. On the face they all began from rev-vdW-DF2's spin, so one that favours another may bind it too weakly, by up to several tenths of an eV. At 225 °C in rev-vdW-DF2 the cycles don't settle, but swing, and their mean is given. Such swings need the model's uniform layer, and may not be real. Near or below the simulated amounts of C*, DFT's layers rebuild the face or react, so their saturation is unsure, and a real face may go on reacting.", "rev-vdW-DF2": 523.0, "r²SCAN+rVV10": 548.0, "optB88-vdW": 548.0}, {"member": "O2 and then CH3OH", "note": "None up to 923 K in RPBE. With shared crowding, none. The cycles already deposit from 423 K in r²SCAN+rVV10 (solid C), and only the favouring of that solid keeps this from counting. How much of it would form wasn't calculated. At 300 °C rev-vdW-DF2 favours solid C after Co(acac)2, by 1.03 eV an atom; and Co3O4 after O2, by 0.73 eV an atom; and C after CH3OH, by 0.45 eV an atom. The model keeps such atoms on top, for another dose to remove, so a real film may be less pure, or that solid. With no Hubbard U, rev-vdW-DF2 forms CoO from its elements with a static energy of -1.58 eV, 32% less in size than r²SCAN+rVV10's -2.33, so it may miss an oxide. The precursor's carbon has no sink in the model's main runs, so any that stays shuts the face, and limits the growth by assumption. A lack of deposition by the precursor alone, or a window's upper end, is therefore no sign that it's stable. In the other limit, if its carbon can also become graphite with no barrier, which may be too easy, the precursor alone first goes on depositing at 150 °C in rev-vdW-DF2. Only bare C atoms and chains become graphite, so any other fragments can jam the face, and delay that by over 100 K. CoO leaves as fast as its vapour pressure in the model allows at 650 °C in RPBE. That rate is an upper bound, and the pressure can be several powers of ten off, so any etching, onset or end of growth there is unsure. Each functional takes free Co(acac)2 at its own lowest spin, with 1 unpaired electron in rev-vdW-DF2, but 3 in r²SCAN+rVV10. On the face they all began from rev-vdW-DF2's spin, so one that favours another may bind it too weakly, by up to several tenths of an eV. Near or below the simulated amounts of C*, DFT's layers rebuild the face or react, so their saturation is unsure, and a real face may go on reacting.", "rev-vdW-DF2": 448.0, "r²SCAN+rVV10": 448.0, "optB88-vdW": 423.0}, {"member": "O2 and then H2", "note": "None up to 923 K in RPBE. With shared crowding, 548 K. At 275 °C rev-vdW-DF2 favours solid C after Co(acac)2, by 1.00 eV an atom; and Co3O4 after O2, by 0.75 eV an atom. The model keeps such atoms on top, for another dose to remove, so a real film may be less pure, or that solid. With no Hubbard U, rev-vdW-DF2 forms CoO from its elements with a static energy of -1.58 eV, 32% less in size than r²SCAN+rVV10's -2.33, so it may miss an oxide. The precursor's carbon has no sink in the model's main runs, so any that stays shuts the face, and limits the growth by assumption. A lack of deposition by the precursor alone, or a window's upper end, is therefore no sign that it's stable. In the other limit, if its carbon can also become graphite with no barrier, which may be too easy, the precursor alone first goes on depositing at 150 °C in rev-vdW-DF2. Only bare C atoms and chains become graphite, so any other fragments can jam the face, and delay that by over 100 K. CoO leaves as fast as its vapour pressure in the model allows at 650 °C in RPBE. That rate is an upper bound, and the pressure can be several powers of ten off, so any etching, onset or end of growth there is unsure. Each functional takes free Co(acac)2 at its own lowest spin, with 1 unpaired electron in rev-vdW-DF2, but 3 in r²SCAN+rVV10. On the face they all began from rev-vdW-DF2's spin, so one that favours another may bind it too weakly, by up to several tenths of an eV. Near or below the simulated amounts of C*, DFT's layers rebuild the face or react, so their saturation is unsure, and a real face may go on reacting.", "rev-vdW-DF2": 398.0, "r²SCAN+rVV10": 423.0, "optB88-vdW": 423.0}, {"member": "O2 and then NH3", "note": "None up to 923 K in RPBE. With shared crowding, 848 K. The cycles already deposit from 448 K in r²SCAN+rVV10 (solid Co3O4) and 523 K in optB88-vdW (solid Co3O4), and only the favouring of that solid keeps this from counting. How much of it would form wasn't calculated. At 325 °C rev-vdW-DF2 favours solid C after Co(acac)2, by 0.84 eV an atom; and Co3O4 after O2, by 0.71 eV an atom; and Co3O4 after NH3, by 0.49 eV an atom. The model keeps such atoms on top, for another dose to remove, so a real film may be less pure, or that solid. With no Hubbard U, rev-vdW-DF2 forms CoO from its elements with a static energy of -1.58 eV, 32% less in size than r²SCAN+rVV10's -2.33, so it may miss an oxide. The precursor's carbon has no sink in the model's main runs, so any that stays shuts the face, and limits the growth by assumption. A lack of deposition by the precursor alone, or a window's upper end, is therefore no sign that it's stable. In the other limit, if its carbon can also become graphite with no barrier, which may be too easy, the precursor alone first goes on depositing at 150 °C in rev-vdW-DF2. Only bare C atoms and chains become graphite, so any other fragments can jam the face, and delay that by over 100 K. CoO leaves as fast as its vapour pressure in the model allows at 650 °C in RPBE. That rate is an upper bound, and the pressure can be several powers of ten off, so any etching, onset or end of growth there is unsure. Each functional takes free Co(acac)2 at its own lowest spin, with 1 unpaired electron in rev-vdW-DF2, but 3 in r²SCAN+rVV10. On the face they all began from rev-vdW-DF2's spin, so one that favours another may bind it too weakly, by up to several tenths of an eV. At 225 °C in rev-vdW-DF2 the cycles don't settle, but swing, and their mean is given. Such swings need the model's uniform layer, and may not be real. Near or below the simulated amounts of C*, DFT's layers rebuild the face or react, so their saturation is unsure, and a real face may go on reacting.", "rev-vdW-DF2": 498.0, "r²SCAN+rVV10": 548.0, "optB88-vdW": 548.0}, {"member": "O3", "note": "None up to 923 K in RPBE. With shared crowding, none. The cycles already deposit from 498 K in rev-vdW-DF2 (solid Co3O4), 448 K in r²SCAN+rVV10 (solid Co3O4) and 523 K in optB88-vdW (solid Co3O4), and only the favouring of that solid keeps this from counting. How much of it would form wasn't calculated. At 325 °C rev-vdW-DF2 favours solid C after Co(acac)2, by 0.84 eV an atom; and Co3O4 after O3, by 0.82 eV an atom. The model keeps such atoms on top, for another dose to remove, so a real film may be less pure, or that solid. With O2 or O3 alone, all 12 checked published processes of Co, Cu, Ni and W gave oxides, which can't grow in these cycles, so the growth of metallic Co is probably false. With no Hubbard U, rev-vdW-DF2 forms CoO from its elements with a static energy of -1.58 eV, 32% less in size than r²SCAN+rVV10's -2.33, so it may miss an oxide. The precursor's carbon has no sink in the model's main runs, so any that stays shuts the face, and limits the growth by assumption. A lack of deposition by the precursor alone, or a window's upper end, is therefore no sign that it's stable. In the other limit, if its carbon can also become graphite with no barrier, which may be too easy, the precursor alone first goes on depositing at 150 °C in rev-vdW-DF2. Only bare C atoms and chains become graphite, so any other fragments can jam the face, and delay that by over 100 K. CoO leaves as fast as its vapour pressure in the model allows at 650 °C in RPBE. That rate is an upper bound, and the pressure can be several powers of ten off, so any etching, onset or end of growth there is unsure. Each functional takes free Co(acac)2 at its own lowest spin, with 1 unpaired electron in rev-vdW-DF2, but 3 in r²SCAN+rVV10. On the face they all began from rev-vdW-DF2's spin, so one that favours another may bind it too weakly, by up to several tenths of an eV. At 225 °C in rev-vdW-DF2 the cycles don't settle, but swing, and their mean is given. Such swings need the model's uniform layer, and may not be real. Near or below the simulated amounts of C*, DFT's layers rebuild the face or react, so their saturation is unsure, and a real face may go on reacting.", "rev-vdW-DF2": 523.0, "r²SCAN+rVV10": 548.0, "optB88-vdW": 548.0}, {"member": "O3 and then H2", "note": "None up to 923 K in RPBE. With shared crowding, 548 K. At 275 °C rev-vdW-DF2 favours solid C after Co(acac)2, by 1.00 eV an atom; and Co3O4 after O3, by 0.85 eV an atom. The model keeps such atoms on top, for another dose to remove, so a real film may be less pure, or that solid. With no Hubbard U, rev-vdW-DF2 forms CoO from its elements with a static energy of -1.58 eV, 32% less in size than r²SCAN+rVV10's -2.33, so it may miss an oxide. The precursor's carbon has no sink in the model's main runs, so any that stays shuts the face, and limits the growth by assumption. A lack of deposition by the precursor alone, or a window's upper end, is therefore no sign that it's stable. In the other limit, if its carbon can also become graphite with no barrier, which may be too easy, the precursor alone first goes on depositing at 150 °C in rev-vdW-DF2. Only bare C atoms and chains become graphite, so any other fragments can jam the face, and delay that by over 100 K. CoO leaves as fast as its vapour pressure in the model allows at 650 °C in RPBE. That rate is an upper bound, and the pressure can be several powers of ten off, so any etching, onset or end of growth there is unsure. Each functional takes free Co(acac)2 at its own lowest spin, with 1 unpaired electron in rev-vdW-DF2, but 3 in r²SCAN+rVV10. On the face they all began from rev-vdW-DF2's spin, so one that favours another may bind it too weakly, by up to several tenths of an eV. Near or below the simulated amounts of C*, DFT's layers rebuild the face or react, so their saturation is unsure, and a real face may go on reacting.", "rev-vdW-DF2": 398.0, "r²SCAN+rVV10": 423.0, "optB88-vdW": 423.0}, {"member": "Si2H6", "note": "None up to 923 K in rev-vdW-DF2, r²SCAN+rVV10, optB88-vdW and RPBE. With no Hubbard U, rev-vdW-DF2 forms CoO from its elements with a static energy of -1.58 eV, 32% less in size than r²SCAN+rVV10's -2.33, so it may miss an oxide. The precursor's carbon has no sink in the model's main runs, so any that stays shuts the face, and limits the growth by assumption. A lack of deposition by the precursor alone, or a window's upper end, is therefore no sign that it's stable. In the other limit, if its carbon can also become graphite with no barrier, which may be too easy, the precursor alone first goes on depositing at 150 °C in rev-vdW-DF2. Only bare C atoms and chains become graphite, so any other fragments can jam the face, and delay that by over 100 K. Each functional takes free Co(acac)2 at its own lowest spin, with 1 unpaired electron in rev-vdW-DF2, but 3 in r²SCAN+rVV10. On the face they all began from rev-vdW-DF2's spin, so one that favours another may bind it too weakly, by up to several tenths of an eV. Near or below the simulated amounts of C*, DFT's layers rebuild the face or react, so their saturation is unsure, and a real face may go on reacting."}, {"member": "SiH(CH3)3", "note": "None up to 923 K in rev-vdW-DF2, r²SCAN+rVV10, optB88-vdW and RPBE. With no Hubbard U, rev-vdW-DF2 forms CoO from its elements with a static energy of -1.58 eV, 32% less in size than r²SCAN+rVV10's -2.33, so it may miss an oxide. The precursor's carbon has no sink in the model's main runs, so any that stays shuts the face, and limits the growth by assumption. A lack of deposition by the precursor alone, or a window's upper end, is therefore no sign that it's stable. In the other limit, if its carbon can also become graphite with no barrier, which may be too easy, the precursor alone first goes on depositing at 150 °C in rev-vdW-DF2. Only bare C atoms and chains become graphite, so any other fragments can jam the face, and delay that by over 100 K. Each functional takes free Co(acac)2 at its own lowest spin, with 1 unpaired electron in rev-vdW-DF2, but 3 in r²SCAN+rVV10. On the face they all began from rev-vdW-DF2's spin, so one that favours another may bind it too weakly, by up to several tenths of an eV. Near or below the simulated amounts of C*, DFT's layers rebuild the face or react, so their saturation is unsure, and a real face may go on reacting."}, {"member": "SiH4", "note": "None up to 923 K in rev-vdW-DF2, r²SCAN+rVV10, optB88-vdW and RPBE. With no Hubbard U, rev-vdW-DF2 forms CoO from its elements with a static energy of -1.58 eV, 32% less in size than r²SCAN+rVV10's -2.33, so it may miss an oxide. The precursor's carbon has no sink in the model's main runs, so any that stays shuts the face, and limits the growth by assumption. A lack of deposition by the precursor alone, or a window's upper end, is therefore no sign that it's stable. In the other limit, if its carbon can also become graphite with no barrier, which may be too easy, the precursor alone first goes on depositing at 150 °C in rev-vdW-DF2. Only bare C atoms and chains become graphite, so any other fragments can jam the face, and delay that by over 100 K. Each functional takes free Co(acac)2 at its own lowest spin, with 1 unpaired electron in rev-vdW-DF2, but 3 in r²SCAN+rVV10. On the face they all began from rev-vdW-DF2's spin, so one that favours another may bind it too weakly, by up to several tenths of an eV. Near or below the simulated amounts of C*, DFT's layers rebuild the face or react, so their saturation is unsure, and a real face may go on reacting."}, {"member": "Zn(C2H5)2", "note": "None up to 923 K in rev-vdW-DF2, r²SCAN+rVV10, optB88-vdW and RPBE. With no Hubbard U, rev-vdW-DF2 forms CoO from its elements with a static energy of -1.58 eV, 32% less in size than r²SCAN+rVV10's -2.33, so it may miss an oxide. The precursor's carbon has no sink in the model's main runs, so any that stays shuts the face, and limits the growth by assumption. A lack of deposition by the precursor alone, or a window's upper end, is therefore no sign that it's stable. In the other limit, if its carbon can also become graphite with no barrier, which may be too easy, the precursor alone first goes on depositing at 150 °C in rev-vdW-DF2. Only bare C atoms and chains become graphite, so any other fragments can jam the face, and delay that by over 100 K. Zn leaves as fast as its vapour pressure in the model allows at 50 to 200 °C in rev-vdW-DF2; 200 to 650 °C in r²SCAN+rVV10; 50 to 175 °C in optB88-vdW. That rate is an upper bound, and the pressure can be several powers of ten off, so any etching, onset or end of growth there is unsure. Each functional takes free Co(acac)2 at its own lowest spin, with 1 unpaired electron in rev-vdW-DF2, but 3 in r²SCAN+rVV10. On the face they all began from rev-vdW-DF2's spin, so one that favours another may bind it too weakly, by up to several tenths of an eV. Near or below the simulated amounts of C*, DFT's layers rebuild the face or react, so their saturation is unsure, and a real face may go on reacting."}, {"member": "chd", "note": "None up to 923 K in rev-vdW-DF2, r²SCAN+rVV10, optB88-vdW and RPBE. The cycles already deposit from 498 K in r²SCAN+rVV10 (solid C) and 473 K in optB88-vdW (solid C), and only the favouring of that solid keeps this from counting. How much of it would form wasn't calculated. With no Hubbard U, rev-vdW-DF2 forms CoO from its elements with a static energy of -1.58 eV, 32% less in size than r²SCAN+rVV10's -2.33, so it may miss an oxide. The precursor's carbon has no sink in the model's main runs, so any that stays shuts the face, and limits the growth by assumption. A lack of deposition by the precursor alone, or a window's upper end, is therefore no sign that it's stable. In the other limit, if its carbon can also become graphite with no barrier, which may be too easy, the precursor alone first goes on depositing at 150 °C in rev-vdW-DF2. Only bare C atoms and chains become graphite, so any other fragments can jam the face, and delay that by over 100 K. Each functional takes free Co(acac)2 at its own lowest spin, with 1 unpaired electron in rev-vdW-DF2, but 3 in r²SCAN+rVV10. On the face they all began from rev-vdW-DF2's spin, so one that favours another may bind it too weakly, by up to several tenths of an eV. Near or below the simulated amounts of C*, DFT's layers rebuild the face or react, so their saturation is unsure, and a real face may go on reacting."}], "agreement": {"margin": 25.0, "all methods": {"on_each_member's_sign": {"agree": 15, "disagree": 0}, "on_each_pair's_order": {"agree": 47, "disagree": 1, "too_close_to_tell": 57}}, "r²SCAN+rVV10 against rev-vdW-DF2": {"on_each_member's_sign": {"agree": 15, "disagree": 0}, "on_each_pair's_order": {"agree": 68, "disagree": 1, "too_close_to_tell": 36}, "mean_difference": 36.7, "mean_absolute_difference_as_percent_of_the_mean_size": 6.9, "mean_absolute_difference_in_changes_between_members_as_percent_of_their_mean_size": 39.2}, "optB88-vdW against rev-vdW-DF2": {"on_each_member's_sign": {"agree": 15, "disagree": 0}, "on_each_pair's_order": {"agree": 48, "disagree": 0, "too_close_to_tell": 57}, "mean_difference": -5.0, "mean_absolute_difference_as_percent_of_the_mean_size": 5.4, "mean_absolute_difference_in_changes_between_members_as_percent_of_their_mean_size": 50.0}}}, {"quantity": "the width of the film's window of self-limited growth up to 400 °C, in K (25 for each temperature in it)", "methods_and_checks": ["Our own mean-field simulations of thermal ALD on one face of the film, every 25 °C from 50 to 650 °C, with rate constants from plane-wave DFT: rev-vdW-DF2's structures and vibrations, and each functional's single points. Doses are 10 Pa of the precursor for 2 s and 100 Pa of each co-reactant for 10 s. optB88-vdW is close kin to rev-vdW-DF2, and RPBE has no dispersion, which can give a molecule a false barrier to landing. The model has only the film's own surface and buries free carbon only where a quantity says so, so it can miss the decomposition that ends a real window. It assumes that by-products never return, so that an uphill cycle can run, that a dose of Si or B limits itself, and that just one layer of a compound film can react in a cycle, and mixes freely. It also assumes that H and a co-reactant's own species don't crowd the precursor's, though in DFT's layers they do. Many windows rest on that, so a note gives rev-vdW-DF2's value with shared crowding where it differs. Each cycle has its own list of steps, whose choice can change a carbon-bearing precursor's growth hundreds of times, and decide whether there is any. A full layer can jam, since a step's products need their whole size in it, which can give a false lack of growth. Growth can be very sensitive to those sizes: making one residue 7% smaller cut one cycle's a hundredfold, and giving fragments that differ only in H their own sizes, in place of one, moved some onsets by over 200 K, in several functionals alike. Growth counts as the film's where it's near its composition, the precursor doesn't go on depositing with its residues, and no one foreign solid stays favoured, with over one atom a nm² of its foreign elements on the face, through all the doses (in unlimited growth, the precursor's) of the last cycle, or of most of the last ones where they swing. One usually is after some dose, so a real film may be impure. Growth doesn't count as self-limited where a longer dose of the precursor, or of a co-reactant with Al or Zn, was found to raise the deposit steeply, to several layers. All four functionals put every checked deposition from a halide, a carbonyl or RuO4 too far uphill, by about half of its enthalpy's mean size, so a lack of growth, or etching, may be false even where they agree. This model missed our pass mark against published processes (70% of each outcome right, and temperatures within 50 K, better than guessing their median and 75% in order). So did an earlier version, whose cases guided its changes. It ran at its own doses, on flat faces, and is fitted to no case, but wasn't built blind to any. Growth counted, self-limited or not, at any temperature that the paper tried, unless one foreign solid stayed favoured. The figures are rev-vdW-DF2's. Its new cases are too few for a pass. Of 6 processes that grew the metal, it grew it in 3, but all of those are just old cases with one more dose. In 6 that grew an oxide or a nitride, it grew no metal, but nothing else either. For 7 precursors, its temperatures of decomposition were a mean 219 K from the published ones (42% of the absolute temperature; +162 K with its sign), or 120 K (23%; +40 K) if their carbon can become graphite, against 85 K for guessing their median. Many of the published ones are only upper bounds, and one is disputed. On the old cases, which are no test of the changes, it grew the metal in 19 of the 24 that did (RPBE in 4, and rev-vdW-DF2 in 2 if every adsorbate crowds every other), and wrongly in 3 of the 11 that didn't. It was off by 78 K (16%; +58 K) in 18 lowest reported temperatures of growth, against 47 K for guessing, and by 267 K (50%; +255 K) in 8 of decomposition, or 126 K (24%; +37 K) with graphite, against 86 K. Temperatures outside 50 to 650 °C count as those ends, and without graphite 9 of the 15 precursors didn't decompose below 650 °C. Most of the processes that grew the metal burn the ligands of Ru, Rh or Ir, and none confirms the model's growth from a chloride, or of a silicide or an aluminide. The model also missed our pass mark on published processes for Co, Cu, Ni, Pt, W and four nitrides, with no silicide or aluminide among them. They were listed beforehand, but the model was then changed after runs on closely related cycles, and a few weren't calculated. In rev-vdW-DF2 it grew the metal in 13 of 15 that did (7 if every adsorbate crowds every other, and 4 in RPBE), though two of those were only a Cu precursor's own decomposition. The count stayed at 13 until more of nitrogen's steps were added, which made it 14, but that came after these results had been seen, so the gain is no test. It grew the metal in just 2 of 12 more that had been set aside as poorer tests. It grew a conducting nitride in 2 of 10 that did, and only from 450 °C. Of 28 that gave an oxide, another nitride or nothing, it wrongly grew the conductor in 11 (4 with that crowding), and nothing in 14. With O₂ or O₃ as the only co-reactant, all 12 processes of Co, Cu, Ni and W really gave oxides, but it gave the metal in 7. It was off by a mean 122 K (23% of the absolute temperature; +89 K with its sign) in 11 lowest reported temperatures of growth, most of all on the nitrides, against 79 K for guessing their median. In 11 temperatures of decomposition, many only bounds and none on Cu or Ni, it was off by 264 K (51%; +264 K), or 135 K (26%; +84 K) with graphite, against 66 K. Those figures count as 650 °C the 2 that didn't grow below that, and the 7 that didn't decompose (1 with graphite)."], "members": [{"member": "(CH3)2NNH2", "note": "With no Hubbard U, rev-vdW-DF2 forms CoO from its elements with a static energy of -1.58 eV, 32% less in size than r²SCAN+rVV10's -2.33, so it may miss an oxide. The precursor's carbon has no sink in the model's main runs, so any that stays shuts the face, and limits the growth by assumption. A lack of deposition by the precursor alone, or a window's upper end, is therefore no sign that it's stable. In the other limit, if its carbon can also become graphite with no barrier, which may be too easy, the precursor alone first goes on depositing at 150 °C in rev-vdW-DF2. Only bare C atoms and chains become graphite, so any other fragments can jam the face, and delay that by over 100 K. Each functional takes free Co(acac)2 at its own lowest spin, with 1 unpaired electron in rev-vdW-DF2, but 3 in r²SCAN+rVV10. On the face they all began from rev-vdW-DF2's spin, so one that favours another may bind it too weakly, by up to several tenths of an eV. Near or below the simulated amounts of C*, DFT's layers rebuild the face or react, so their saturation is unsure, and a real face may go on reacting.", "rev-vdW-DF2": 0.0, "r²SCAN+rVV10": 0.0, "optB88-vdW": 0.0, "RPBE": 0.0}, {"member": "(CH3)3CNH2", "note": "With no Hubbard U, rev-vdW-DF2 forms CoO from its elements with a static energy of -1.58 eV, 32% less in size than r²SCAN+rVV10's -2.33, so it may miss an oxide. The precursor's carbon has no sink in the model's main runs, so any that stays shuts the face, and limits the growth by assumption. A lack of deposition by the precursor alone, or a window's upper end, is therefore no sign that it's stable. In the other limit, if its carbon can also become graphite with no barrier, which may be too easy, the precursor alone first goes on depositing at 150 °C in rev-vdW-DF2. Only bare C atoms and chains become graphite, so any other fragments can jam the face, and delay that by over 100 K. Each functional takes free Co(acac)2 at its own lowest spin, with 1 unpaired electron in rev-vdW-DF2, but 3 in r²SCAN+rVV10. On the face they all began from rev-vdW-DF2's spin, so one that favours another may bind it too weakly, by up to several tenths of an eV. Near or below the simulated amounts of C*, DFT's layers rebuild the face or react, so their saturation is unsure, and a real face may go on reacting.", "rev-vdW-DF2": 0.0, "r²SCAN+rVV10": 0.0, "optB88-vdW": 0.0, "RPBE": 0.0}, {"member": "Al(CH3)3", "note": "With no Hubbard U, rev-vdW-DF2 forms CoO from its elements with a static energy of -1.58 eV, 32% less in size than r²SCAN+rVV10's -2.33, so it may miss an oxide. The precursor's carbon has no sink in the model's main runs, so any that stays shuts the face, and limits the growth by assumption. A lack of deposition by the precursor alone, or a window's upper end, is therefore no sign that it's stable. In the other limit, if its carbon can also become graphite with no barrier, which may be too easy, the precursor alone first goes on depositing at 150 °C in rev-vdW-DF2. Only bare C atoms and chains become graphite, so any other fragments can jam the face, and delay that by over 100 K. Each functional takes free Co(acac)2 at its own lowest spin, with 1 unpaired electron in rev-vdW-DF2, but 3 in r²SCAN+rVV10. On the face they all began from rev-vdW-DF2's spin, so one that favours another may bind it too weakly, by up to several tenths of an eV. Near or below the simulated amounts of C*, DFT's layers rebuild the face or react, so their saturation is unsure, and a real face may go on reacting.", "rev-vdW-DF2": 0.0, "r²SCAN+rVV10": 0.0, "optB88-vdW": 0.0, "RPBE": 0.0}, {"member": "AlH3(N(CH3)3)", "note": "With no Hubbard U, rev-vdW-DF2 forms CoO from its elements with a static energy of -1.58 eV, 32% less in size than r²SCAN+rVV10's -2.33, so it may miss an oxide. The precursor's carbon has no sink in the model's main runs, so any that stays shuts the face, and limits the growth by assumption. A lack of deposition by the precursor alone, or a window's upper end, is therefore no sign that it's stable. In the other limit, if its carbon can also become graphite with no barrier, which may be too easy, the precursor alone first goes on depositing at 150 °C in rev-vdW-DF2. Only bare C atoms and chains become graphite, so any other fragments can jam the face, and delay that by over 100 K. Each functional takes free Co(acac)2 at its own lowest spin, with 1 unpaired electron in rev-vdW-DF2, but 3 in r²SCAN+rVV10. On the face they all began from rev-vdW-DF2's spin, so one that favours another may bind it too weakly, by up to several tenths of an eV. Near or below the simulated amounts of C*, DFT's layers rebuild the face or react, so their saturation is unsure, and a real face may go on reacting.", "rev-vdW-DF2": 0.0, "r²SCAN+rVV10": 0.0, "optB88-vdW": 0.0, "RPBE": 0.0}, {"member": "B2H6", "note": "With no Hubbard U, rev-vdW-DF2 forms CoO from its elements with a static energy of -1.58 eV, 32% less in size than r²SCAN+rVV10's -2.33, so it may miss an oxide. The precursor's carbon has no sink in the model's main runs, so any that stays shuts the face, and limits the growth by assumption. A lack of deposition by the precursor alone, or a window's upper end, is therefore no sign that it's stable. In the other limit, if its carbon can also become graphite with no barrier, which may be too easy, the precursor alone first goes on depositing at 150 °C in rev-vdW-DF2. Only bare C atoms and chains become graphite, so any other fragments can jam the face, and delay that by over 100 K. Each functional takes free Co(acac)2 at its own lowest spin, with 1 unpaired electron in rev-vdW-DF2, but 3 in r²SCAN+rVV10. On the face they all began from rev-vdW-DF2's spin, so one that favours another may bind it too weakly, by up to several tenths of an eV. Near or below the simulated amounts of B* and C*, DFT's layers rebuild the face or react, so their saturation is unsure, and a real face may go on reacting.", "rev-vdW-DF2": 0.0, "r²SCAN+rVV10": 0.0, "optB88-vdW": 0.0, "RPBE": 0.0}, {"member": "CH3CH(CH3)OH", "note": "With no Hubbard U, rev-vdW-DF2 forms CoO from its elements with a static energy of -1.58 eV, 32% less in size than r²SCAN+rVV10's -2.33, so it may miss an oxide. The precursor's carbon has no sink in the model's main runs, so any that stays shuts the face, and limits the growth by assumption. A lack of deposition by the precursor alone, or a window's upper end, is therefore no sign that it's stable. In the other limit, if its carbon can also become graphite with no barrier, which may be too easy, the precursor alone first goes on depositing at 150 °C in rev-vdW-DF2. Only bare C atoms and chains become graphite, so any other fragments can jam the face, and delay that by over 100 K. Each functional takes free Co(acac)2 at its own lowest spin, with 1 unpaired electron in rev-vdW-DF2, but 3 in r²SCAN+rVV10. On the face they all began from rev-vdW-DF2's spin, so one that favours another may bind it too weakly, by up to several tenths of an eV. Near or below the simulated amounts of C*, DFT's layers rebuild the face or react, so their saturation is unsure, and a real face may go on reacting.", "rev-vdW-DF2": 0.0, "r²SCAN+rVV10": 0.0, "optB88-vdW": 0.0, "RPBE": 0.0}, {"member": "CH3CH2I and then H2", "note": "With shared crowding, 75 K. The precursor's own deposition leaves 0 K of rev-vdW-DF2's window if its carbon can also become graphite with no barrier. At 350 °C rev-vdW-DF2 favours solid C after Co(acac)2, by 0.82 eV an atom; and C after CH3CH2I, by 1.04 eV an atom. The model keeps such atoms on top, for another dose to remove, so a real film may be less pure, or that solid. With no Hubbard U, rev-vdW-DF2 forms CoO from its elements with a static energy of -1.58 eV, 32% less in size than r²SCAN+rVV10's -2.33, so it may miss an oxide. The precursor's carbon has no sink in the model's main runs, so any that stays shuts the face, and limits the growth by assumption. A lack of deposition by the precursor alone, or a window's upper end, is therefore no sign that it's stable. In the other limit, if its carbon can also become graphite with no barrier, which may be too easy, the precursor alone first goes on depositing at 150 °C in rev-vdW-DF2. Only bare C atoms and chains become graphite, so any other fragments can jam the face, and delay that by over 100 K. Each functional takes free Co(acac)2 at its own lowest spin, with 1 unpaired electron in rev-vdW-DF2, but 3 in r²SCAN+rVV10. On the face they all began from rev-vdW-DF2's spin, so one that favours another may bind it too weakly, by up to several tenths of an eV. Up to 400 °C the film is etched as CoI2 in only some functionals (350 to 400 °C in RPBE), so that may be their error. Near or below the simulated amounts of C*, DFT's layers rebuild the face or react, so their saturation is unsure, and a real face may go on reacting.", "rev-vdW-DF2": 125.0, "r²SCAN+rVV10": 75.0, "optB88-vdW": 175.0, "RPBE": 0.0}, {"member": "CH3CH2OH", "note": "With no Hubbard U, rev-vdW-DF2 forms CoO from its elements with a static energy of -1.58 eV, 32% less in size than r²SCAN+rVV10's -2.33, so it may miss an oxide. The precursor's carbon has no sink in the model's main runs, so any that stays shuts the face, and limits the growth by assumption. A lack of deposition by the precursor alone, or a window's upper end, is therefore no sign that it's stable. In the other limit, if its carbon can also become graphite with no barrier, which may be too easy, the precursor alone first goes on depositing at 150 °C in rev-vdW-DF2. Only bare C atoms and chains become graphite, so any other fragments can jam the face, and delay that by over 100 K. Each functional takes free Co(acac)2 at its own lowest spin, with 1 unpaired electron in rev-vdW-DF2, but 3 in r²SCAN+rVV10. On the face they all began from rev-vdW-DF2's spin, so one that favours another may bind it too weakly, by up to several tenths of an eV. Near or below the simulated amounts of C*, DFT's layers rebuild the face or react, so their saturation is unsure, and a real face may go on reacting.", "rev-vdW-DF2": 0.0, "r²SCAN+rVV10": 0.0, "optB88-vdW": 0.0, "RPBE": 0.0}, {"member": "CH3OH", "note": "With no Hubbard U, rev-vdW-DF2 forms CoO from its elements with a static energy of -1.58 eV, 32% less in size than r²SCAN+rVV10's -2.33, so it may miss an oxide. The precursor's carbon has no sink in the model's main runs, so any that stays shuts the face, and limits the growth by assumption. A lack of deposition by the precursor alone, or a window's upper end, is therefore no sign that it's stable. In the other limit, if its carbon can also become graphite with no barrier, which may be too easy, the precursor alone first goes on depositing at 150 °C in rev-vdW-DF2. Only bare C atoms and chains become graphite, so any other fragments can jam the face, and delay that by over 100 K. Each functional takes free Co(acac)2 at its own lowest spin, with 1 unpaired electron in rev-vdW-DF2, but 3 in r²SCAN+rVV10. On the face they all began from rev-vdW-DF2's spin, so one that favours another may bind it too weakly, by up to several tenths of an eV. Near or below the simulated amounts of C*, DFT's layers rebuild the face or react, so their saturation is unsure, and a real face may go on reacting.", "rev-vdW-DF2": 0.0, "r²SCAN+rVV10": 0.0, "optB88-vdW": 0.0, "RPBE": 0.0}, {"member": "H2", "note": "With shared crowding, 225 K. The precursor's own deposition leaves 0 K of rev-vdW-DF2's window if its carbon can also become graphite with no barrier. At 350 °C rev-vdW-DF2 favours solid C after Co(acac)2, by 0.82 eV an atom. The model keeps such atoms on top, for another dose to remove, so a real film may be less pure, or that solid. With no Hubbard U, rev-vdW-DF2 forms CoO from its elements with a static energy of -1.58 eV, 32% less in size than r²SCAN+rVV10's -2.33, so it may miss an oxide. The precursor's carbon has no sink in the model's main runs, so any that stays shuts the face, and limits the growth by assumption. A lack of deposition by the precursor alone, or a window's upper end, is therefore no sign that it's stable. In the other limit, if its carbon can also become graphite with no barrier, which may be too easy, the precursor alone first goes on depositing at 150 °C in rev-vdW-DF2. Only bare C atoms and chains become graphite, so any other fragments can jam the face, and delay that by over 100 K. Each functional takes free Co(acac)2 at its own lowest spin, with 1 unpaired electron in rev-vdW-DF2, but 3 in r²SCAN+rVV10. On the face they all began from rev-vdW-DF2's spin, so one that favours another may bind it too weakly, by up to several tenths of an eV. Near or below the simulated amounts of C*, DFT's layers rebuild the face or react, so their saturation is unsure, and a real face may go on reacting.", "rev-vdW-DF2": 125.0, "r²SCAN+rVV10": 75.0, "optB88-vdW": 175.0, "RPBE": 0.0}, {"member": "H2O", "note": "With shared crowding, 0 K. The precursor's own deposition leaves 0 K of rev-vdW-DF2's window if its carbon can also become graphite with no barrier. At 325 °C rev-vdW-DF2 favours solid C after Co(acac)2, by 0.84 eV an atom; and Co3O4 after H2O, by 0.27 eV an atom. The model keeps such atoms on top, for another dose to remove, so a real film may be less pure, or that solid. With no Hubbard U, rev-vdW-DF2 forms CoO from its elements with a static energy of -1.58 eV, 32% less in size than r²SCAN+rVV10's -2.33, so it may miss an oxide. The precursor's carbon has no sink in the model's main runs, so any that stays shuts the face, and limits the growth by assumption. A lack of deposition by the precursor alone, or a window's upper end, is therefore no sign that it's stable. In the other limit, if its carbon can also become graphite with no barrier, which may be too easy, the precursor alone first goes on depositing at 150 °C in rev-vdW-DF2. Only bare C atoms and chains become graphite, so any other fragments can jam the face, and delay that by over 100 K. Each functional takes free Co(acac)2 at its own lowest spin, with 1 unpaired electron in rev-vdW-DF2, but 3 in r²SCAN+rVV10. On the face they all began from rev-vdW-DF2's spin, so one that favours another may bind it too weakly, by up to several tenths of an eV. Near or below the simulated amounts of C*, DFT's layers rebuild the face or react, so their saturation is unsure, and a real face may go on reacting.", "rev-vdW-DF2": 175.0, "r²SCAN+rVV10": 100.0, "optB88-vdW": 150.0, "RPBE": 0.0}, {"member": "H2O2", "note": "With shared crowding, 0 K. The precursor's own deposition leaves 0 K of rev-vdW-DF2's window if its carbon can also become graphite with no barrier. At 325 °C rev-vdW-DF2 favours solid C after Co(acac)2, by 0.84 eV an atom; and Co3O4 after H2O2, by 0.18 eV an atom. The model keeps such atoms on top, for another dose to remove, so a real film may be less pure, or that solid. With no Hubbard U, rev-vdW-DF2 forms CoO from its elements with a static energy of -1.58 eV, 32% less in size than r²SCAN+rVV10's -2.33, so it may miss an oxide. The precursor's carbon has no sink in the model's main runs, so any that stays shuts the face, and limits the growth by assumption. A lack of deposition by the precursor alone, or a window's upper end, is therefore no sign that it's stable. In the other limit, if its carbon can also become graphite with no barrier, which may be too easy, the precursor alone first goes on depositing at 150 °C in rev-vdW-DF2. Only bare C atoms and chains become graphite, so any other fragments can jam the face, and delay that by over 100 K. Each functional takes free Co(acac)2 at its own lowest spin, with 1 unpaired electron in rev-vdW-DF2, but 3 in r²SCAN+rVV10. On the face they all began from rev-vdW-DF2's spin, so one that favours another may bind it too weakly, by up to several tenths of an eV. Near or below the simulated amounts of C*, DFT's layers rebuild the face or react, so their saturation is unsure, and a real face may go on reacting.", "rev-vdW-DF2": 175.0, "r²SCAN+rVV10": 150.0, "optB88-vdW": 175.0, "RPBE": 0.0}, {"member": "HCHO", "note": "With no Hubbard U, rev-vdW-DF2 forms CoO from its elements with a static energy of -1.58 eV, 32% less in size than r²SCAN+rVV10's -2.33, so it may miss an oxide. The precursor's carbon has no sink in the model's main runs, so any that stays shuts the face, and limits the growth by assumption. A lack of deposition by the precursor alone, or a window's upper end, is therefore no sign that it's stable. In the other limit, if its carbon can also become graphite with no barrier, which may be too easy, the precursor alone first goes on depositing at 150 °C in rev-vdW-DF2. Only bare C atoms and chains become graphite, so any other fragments can jam the face, and delay that by over 100 K. Each functional takes free Co(acac)2 at its own lowest spin, with 1 unpaired electron in rev-vdW-DF2, but 3 in r²SCAN+rVV10. On the face they all began from rev-vdW-DF2's spin, so one that favours another may bind it too weakly, by up to several tenths of an eV. Near or below the simulated amounts of C*, DFT's layers rebuild the face or react, so their saturation is unsure, and a real face may go on reacting.", "rev-vdW-DF2": 0.0, "r²SCAN+rVV10": 0.0, "optB88-vdW": 0.0, "RPBE": 0.0}, {"member": "HCOOH", "note": "With shared crowding, 25 K. The precursor's own deposition leaves 0 K of rev-vdW-DF2's window if its carbon can also become graphite with no barrier. At 375 °C rev-vdW-DF2 favours solid C after Co(acac)2, by 0.81 eV an atom. The model keeps such atoms on top, for another dose to remove, so a real film may be less pure, or that solid. With no Hubbard U, rev-vdW-DF2 forms CoO from its elements with a static energy of -1.58 eV, 32% less in size than r²SCAN+rVV10's -2.33, so it may miss an oxide. The precursor's carbon has no sink in the model's main runs, so any that stays shuts the face, and limits the growth by assumption. A lack of deposition by the precursor alone, or a window's upper end, is therefore no sign that it's stable. In the other limit, if its carbon can also become graphite with no barrier, which may be too easy, the precursor alone first goes on depositing at 150 °C in rev-vdW-DF2. Only bare C atoms and chains become graphite, so any other fragments can jam the face, and delay that by over 100 K. In r²SCAN+rVV10 the equations couldn't be integrated at some temperatures up to 400 °C, which count as giving no growth. Each functional takes free Co(acac)2 at its own lowest spin, with 1 unpaired electron in rev-vdW-DF2, but 3 in r²SCAN+rVV10. On the face they all began from rev-vdW-DF2's spin, so one that favours another may bind it too weakly, by up to several tenths of an eV. At 325 °C in r²SCAN+rVV10 the cycles don't settle, but swing, and their mean is given. Such swings need the model's uniform layer, and may not be real. Near or below the simulated amounts of C*, DFT's layers rebuild the face or react, so their saturation is unsure, and a real face may go on reacting.", "rev-vdW-DF2": 100.0, "r²SCAN+rVV10": 0.0, "optB88-vdW": 125.0, "RPBE": 0.0}, {"member": "HI and then H2", "note": "With shared crowding, 0 K. The precursor's own deposition leaves 0 K of rev-vdW-DF2's window if its carbon can also become graphite with no barrier. At 350 °C rev-vdW-DF2 favours solid C after Co(acac)2, by 0.82 eV an atom; and C after HI, by 0.76 eV an atom. The model keeps such atoms on top, for another dose to remove, so a real film may be less pure, or that solid. With no Hubbard U, rev-vdW-DF2 forms CoO from its elements with a static energy of -1.58 eV, 32% less in size than r²SCAN+rVV10's -2.33, so it may miss an oxide. The precursor's carbon has no sink in the model's main runs, so any that stays shuts the face, and limits the growth by assumption. A lack of deposition by the precursor alone, or a window's upper end, is therefore no sign that it's stable. In the other limit, if its carbon can also become graphite with no barrier, which may be too easy, the precursor alone first goes on depositing at 150 °C in rev-vdW-DF2. Only bare C atoms and chains become graphite, so any other fragments can jam the face, and delay that by over 100 K. Each functional takes free Co(acac)2 at its own lowest spin, with 1 unpaired electron in rev-vdW-DF2, but 3 in r²SCAN+rVV10. On the face they all began from rev-vdW-DF2's spin, so one that favours another may bind it too weakly, by up to several tenths of an eV. Up to 400 °C the film is etched as CoI2 in only some functionals (350 to 400 °C in r²SCAN+rVV10; 250 to 400 °C in RPBE), so that may be their error. Near or below the simulated amounts of C*, DFT's layers rebuild the face or react, so their saturation is unsure, and a real face may go on reacting.", "rev-vdW-DF2": 125.0, "r²SCAN+rVV10": 25.0, "optB88-vdW": 175.0, "RPBE": 0.0}, {"member": "N2O", "note": "With shared crowding, 0 K. The precursor's own deposition leaves 0 K of rev-vdW-DF2's window if its carbon can also become graphite with no barrier. At 350 °C rev-vdW-DF2 favours solid C after Co(acac)2, by 0.83 eV an atom; and Co3O4 after N2O, by 0.19 eV an atom. The model keeps such atoms on top, for another dose to remove, so a real film may be less pure, or that solid. With no Hubbard U, rev-vdW-DF2 forms CoO from its elements with a static energy of -1.58 eV, 32% less in size than r²SCAN+rVV10's -2.33, so it may miss an oxide. The precursor's carbon has no sink in the model's main runs, so any that stays shuts the face, and limits the growth by assumption. A lack of deposition by the precursor alone, or a window's upper end, is therefore no sign that it's stable. In the other limit, if its carbon can also become graphite with no barrier, which may be too easy, the precursor alone first goes on depositing at 150 °C in rev-vdW-DF2. Only bare C atoms and chains become graphite, so any other fragments can jam the face, and delay that by over 100 K. Each functional takes free Co(acac)2 at its own lowest spin, with 1 unpaired electron in rev-vdW-DF2, but 3 in r²SCAN+rVV10. On the face they all began from rev-vdW-DF2's spin, so one that favours another may bind it too weakly, by up to several tenths of an eV. Near or below the simulated amounts of C*, DFT's layers rebuild the face or react, so their saturation is unsure, and a real face may go on reacting.", "rev-vdW-DF2": 150.0, "r²SCAN+rVV10": 150.0, "optB88-vdW": 150.0, "RPBE": 0.0}, {"member": "NH3", "note": "With shared crowding, 0 K. The precursor's own deposition leaves 0 K of rev-vdW-DF2's window if its carbon can also become graphite with no barrier. At 375 °C rev-vdW-DF2 favours solid C after Co(acac)2, by 0.83 eV an atom. The model keeps such atoms on top, for another dose to remove, so a real film may be less pure, or that solid. With no Hubbard U, rev-vdW-DF2 forms CoO from its elements with a static energy of -1.58 eV, 32% less in size than r²SCAN+rVV10's -2.33, so it may miss an oxide. The precursor's carbon has no sink in the model's main runs, so any that stays shuts the face, and limits the growth by assumption. A lack of deposition by the precursor alone, or a window's upper end, is therefore no sign that it's stable. In the other limit, if its carbon can also become graphite with no barrier, which may be too easy, the precursor alone first goes on depositing at 150 °C in rev-vdW-DF2. Only bare C atoms and chains become graphite, so any other fragments can jam the face, and delay that by over 100 K. Each functional takes free Co(acac)2 at its own lowest spin, with 1 unpaired electron in rev-vdW-DF2, but 3 in r²SCAN+rVV10. On the face they all began from rev-vdW-DF2's spin, so one that favours another may bind it too weakly, by up to several tenths of an eV. Near or below the simulated amounts of C*, DFT's layers rebuild the face or react, so their saturation is unsure, and a real face may go on reacting.", "rev-vdW-DF2": 25.0, "r²SCAN+rVV10": 25.0, "optB88-vdW": 50.0, "RPBE": 0.0}, {"member": "NH3 and then H2", "note": "With shared crowding, 200 K. The precursor's own deposition leaves 0 K of rev-vdW-DF2's window if its carbon can also become graphite with no barrier. At 350 °C rev-vdW-DF2 favours solid C after Co(acac)2, by 0.82 eV an atom; and C after NH3, by 0.48 eV an atom. The model keeps such atoms on top, for another dose to remove, so a real film may be less pure, or that solid. With no Hubbard U, rev-vdW-DF2 forms CoO from its elements with a static energy of -1.58 eV, 32% less in size than r²SCAN+rVV10's -2.33, so it may miss an oxide. The precursor's carbon has no sink in the model's main runs, so any that stays shuts the face, and limits the growth by assumption. A lack of deposition by the precursor alone, or a window's upper end, is therefore no sign that it's stable. In the other limit, if its carbon can also become graphite with no barrier, which may be too easy, the precursor alone first goes on depositing at 150 °C in rev-vdW-DF2. Only bare C atoms and chains become graphite, so any other fragments can jam the face, and delay that by over 100 K. Each functional takes free Co(acac)2 at its own lowest spin, with 1 unpaired electron in rev-vdW-DF2, but 3 in r²SCAN+rVV10. On the face they all began from rev-vdW-DF2's spin, so one that favours another may bind it too weakly, by up to several tenths of an eV. Near or below the simulated amounts of C*, DFT's layers rebuild the face or react, so their saturation is unsure, and a real face may go on reacting.", "rev-vdW-DF2": 125.0, "r²SCAN+rVV10": 100.0, "optB88-vdW": 175.0, "RPBE": 0.0}, {"member": "O2", "note": "With shared crowding, 0 K. The precursor's own deposition leaves 0 K of rev-vdW-DF2's window if its carbon can also become graphite with no barrier. At 325 °C rev-vdW-DF2 favours solid C after Co(acac)2, by 0.84 eV an atom; and Co3O4 after O2, by 0.71 eV an atom. The model keeps such atoms on top, for another dose to remove, so a real film may be less pure, or that solid. With O2 or O3 alone, all 12 checked published processes of Co, Cu, Ni and W gave oxides, which can't grow in these cycles, so the growth of metallic Co is probably false. With no Hubbard U, rev-vdW-DF2 forms CoO from its elements with a static energy of -1.58 eV, 32% less in size than r²SCAN+rVV10's -2.33, so it may miss an oxide. The precursor's carbon has no sink in the model's main runs, so any that stays shuts the face, and limits the growth by assumption. A lack of deposition by the precursor alone, or a window's upper end, is therefore no sign that it's stable. In the other limit, if its carbon can also become graphite with no barrier, which may be too easy, the precursor alone first goes on depositing at 150 °C in rev-vdW-DF2. Only bare C atoms and chains become graphite, so any other fragments can jam the face, and delay that by over 100 K. CoO leaves as fast as its vapour pressure in the model allows at 650 °C in RPBE. That rate is an upper bound, and the pressure can be several powers of ten off, so any etching, onset or end of growth there is unsure. Each functional takes free Co(acac)2 at its own lowest spin, with 1 unpaired electron in rev-vdW-DF2, but 3 in r²SCAN+rVV10. On the face they all began from rev-vdW-DF2's spin, so one that favours another may bind it too weakly, by up to several tenths of an eV. At 225 °C in rev-vdW-DF2 the cycles don't settle, but swing, and their mean is given. Such swings need the model's uniform layer, and may not be real. Near or below the simulated amounts of C*, DFT's layers rebuild the face or react, so their saturation is unsure, and a real face may go on reacting.", "rev-vdW-DF2": 175.0, "r²SCAN+rVV10": 150.0, "optB88-vdW": 150.0, "RPBE": 0.0}, {"member": "O2 and then CH3OH", "note": "With shared crowding, 0 K. The precursor's own deposition leaves 0 K of rev-vdW-DF2's window if its carbon can also become graphite with no barrier. At 300 °C rev-vdW-DF2 favours solid C after Co(acac)2, by 1.03 eV an atom; and Co3O4 after O2, by 0.73 eV an atom; and C after CH3OH, by 0.45 eV an atom. The model keeps such atoms on top, for another dose to remove, so a real film may be less pure, or that solid. With no Hubbard U, rev-vdW-DF2 forms CoO from its elements with a static energy of -1.58 eV, 32% less in size than r²SCAN+rVV10's -2.33, so it may miss an oxide. The precursor's carbon has no sink in the model's main runs, so any that stays shuts the face, and limits the growth by assumption. A lack of deposition by the precursor alone, or a window's upper end, is therefore no sign that it's stable. In the other limit, if its carbon can also become graphite with no barrier, which may be too easy, the precursor alone first goes on depositing at 150 °C in rev-vdW-DF2. Only bare C atoms and chains become graphite, so any other fragments can jam the face, and delay that by over 100 K. CoO leaves as fast as its vapour pressure in the model allows at 650 °C in RPBE. That rate is an upper bound, and the pressure can be several powers of ten off, so any etching, onset or end of growth there is unsure. Each functional takes free Co(acac)2 at its own lowest spin, with 1 unpaired electron in rev-vdW-DF2, but 3 in r²SCAN+rVV10. On the face they all began from rev-vdW-DF2's spin, so one that favours another may bind it too weakly, by up to several tenths of an eV. Near or below the simulated amounts of C*, DFT's layers rebuild the face or react, so their saturation is unsure, and a real face may go on reacting.", "rev-vdW-DF2": 250.0, "r²SCAN+rVV10": 250.0, "optB88-vdW": 275.0, "RPBE": 0.0}, {"member": "O2 and then H2", "note": "With shared crowding, 150 K. The precursor's own deposition leaves 50 K of rev-vdW-DF2's window if its carbon can also become graphite with no barrier. At 275 °C rev-vdW-DF2 favours solid C after Co(acac)2, by 1.00 eV an atom; and Co3O4 after O2, by 0.75 eV an atom. The model keeps such atoms on top, for another dose to remove, so a real film may be less pure, or that solid. With no Hubbard U, rev-vdW-DF2 forms CoO from its elements with a static energy of -1.58 eV, 32% less in size than r²SCAN+rVV10's -2.33, so it may miss an oxide. The precursor's carbon has no sink in the model's main runs, so any that stays shuts the face, and limits the growth by assumption. A lack of deposition by the precursor alone, or a window's upper end, is therefore no sign that it's stable. In the other limit, if its carbon can also become graphite with no barrier, which may be too easy, the precursor alone first goes on depositing at 150 °C in rev-vdW-DF2. Only bare C atoms and chains become graphite, so any other fragments can jam the face, and delay that by over 100 K. CoO leaves as fast as its vapour pressure in the model allows at 650 °C in RPBE. That rate is an upper bound, and the pressure can be several powers of ten off, so any etching, onset or end of growth there is unsure. Each functional takes free Co(acac)2 at its own lowest spin, with 1 unpaired electron in rev-vdW-DF2, but 3 in r²SCAN+rVV10. On the face they all began from rev-vdW-DF2's spin, so one that favours another may bind it too weakly, by up to several tenths of an eV. Near or below the simulated amounts of C*, DFT's layers rebuild the face or react, so their saturation is unsure, and a real face may go on reacting.", "rev-vdW-DF2": 300.0, "r²SCAN+rVV10": 275.0, "optB88-vdW": 275.0, "RPBE": 0.0}, {"member": "O2 and then NH3", "note": "With shared crowding, 0 K. The precursor's own deposition leaves 0 K of rev-vdW-DF2's window if its carbon can also become graphite with no barrier. At 325 °C rev-vdW-DF2 favours solid C after Co(acac)2, by 0.84 eV an atom; and Co3O4 after O2, by 0.71 eV an atom; and Co3O4 after NH3, by 0.49 eV an atom. The model keeps such atoms on top, for another dose to remove, so a real film may be less pure, or that solid. With no Hubbard U, rev-vdW-DF2 forms CoO from its elements with a static energy of -1.58 eV, 32% less in size than r²SCAN+rVV10's -2.33, so it may miss an oxide. The precursor's carbon has no sink in the model's main runs, so any that stays shuts the face, and limits the growth by assumption. A lack of deposition by the precursor alone, or a window's upper end, is therefore no sign that it's stable. In the other limit, if its carbon can also become graphite with no barrier, which may be too easy, the precursor alone first goes on depositing at 150 °C in rev-vdW-DF2. Only bare C atoms and chains become graphite, so any other fragments can jam the face, and delay that by over 100 K. CoO leaves as fast as its vapour pressure in the model allows at 650 °C in RPBE. That rate is an upper bound, and the pressure can be several powers of ten off, so any etching, onset or end of growth there is unsure. Each functional takes free Co(acac)2 at its own lowest spin, with 1 unpaired electron in rev-vdW-DF2, but 3 in r²SCAN+rVV10. On the face they all began from rev-vdW-DF2's spin, so one that favours another may bind it too weakly, by up to several tenths of an eV. At 225 °C in rev-vdW-DF2 the cycles don't settle, but swing, and their mean is given. Such swings need the model's uniform layer, and may not be real. Near or below the simulated amounts of C*, DFT's layers rebuild the face or react, so their saturation is unsure, and a real face may go on reacting.", "rev-vdW-DF2": 200.0, "r²SCAN+rVV10": 150.0, "optB88-vdW": 150.0, "RPBE": 0.0}, {"member": "O3", "note": "With shared crowding, 0 K. The precursor's own deposition leaves 0 K of rev-vdW-DF2's window if its carbon can also become graphite with no barrier. At 325 °C rev-vdW-DF2 favours solid C after Co(acac)2, by 0.84 eV an atom; and Co3O4 after O3, by 0.82 eV an atom. The model keeps such atoms on top, for another dose to remove, so a real film may be less pure, or that solid. With O2 or O3 alone, all 12 checked published processes of Co, Cu, Ni and W gave oxides, which can't grow in these cycles, so the growth of metallic Co is probably false. With no Hubbard U, rev-vdW-DF2 forms CoO from its elements with a static energy of -1.58 eV, 32% less in size than r²SCAN+rVV10's -2.33, so it may miss an oxide. The precursor's carbon has no sink in the model's main runs, so any that stays shuts the face, and limits the growth by assumption. A lack of deposition by the precursor alone, or a window's upper end, is therefore no sign that it's stable. In the other limit, if its carbon can also become graphite with no barrier, which may be too easy, the precursor alone first goes on depositing at 150 °C in rev-vdW-DF2. Only bare C atoms and chains become graphite, so any other fragments can jam the face, and delay that by over 100 K. CoO leaves as fast as its vapour pressure in the model allows at 650 °C in RPBE. That rate is an upper bound, and the pressure can be several powers of ten off, so any etching, onset or end of growth there is unsure. Each functional takes free Co(acac)2 at its own lowest spin, with 1 unpaired electron in rev-vdW-DF2, but 3 in r²SCAN+rVV10. On the face they all began from rev-vdW-DF2's spin, so one that favours another may bind it too weakly, by up to several tenths of an eV. At 225 °C in rev-vdW-DF2 the cycles don't settle, but swing, and their mean is given. Such swings need the model's uniform layer, and may not be real. Near or below the simulated amounts of C*, DFT's layers rebuild the face or react, so their saturation is unsure, and a real face may go on reacting.", "rev-vdW-DF2": 175.0, "r²SCAN+rVV10": 150.0, "optB88-vdW": 150.0, "RPBE": 0.0}, {"member": "O3 and then H2", "note": "With shared crowding, 150 K. The precursor's own deposition leaves 50 K of rev-vdW-DF2's window if its carbon can also become graphite with no barrier. At 275 °C rev-vdW-DF2 favours solid C after Co(acac)2, by 1.00 eV an atom; and Co3O4 after O3, by 0.85 eV an atom. The model keeps such atoms on top, for another dose to remove, so a real film may be less pure, or that solid. With no Hubbard U, rev-vdW-DF2 forms CoO from its elements with a static energy of -1.58 eV, 32% less in size than r²SCAN+rVV10's -2.33, so it may miss an oxide. The precursor's carbon has no sink in the model's main runs, so any that stays shuts the face, and limits the growth by assumption. A lack of deposition by the precursor alone, or a window's upper end, is therefore no sign that it's stable. In the other limit, if its carbon can also become graphite with no barrier, which may be too easy, the precursor alone first goes on depositing at 150 °C in rev-vdW-DF2. Only bare C atoms and chains become graphite, so any other fragments can jam the face, and delay that by over 100 K. CoO leaves as fast as its vapour pressure in the model allows at 650 °C in RPBE. That rate is an upper bound, and the pressure can be several powers of ten off, so any etching, onset or end of growth there is unsure. Each functional takes free Co(acac)2 at its own lowest spin, with 1 unpaired electron in rev-vdW-DF2, but 3 in r²SCAN+rVV10. On the face they all began from rev-vdW-DF2's spin, so one that favours another may bind it too weakly, by up to several tenths of an eV. Near or below the simulated amounts of C*, DFT's layers rebuild the face or react, so their saturation is unsure, and a real face may go on reacting.", "rev-vdW-DF2": 300.0, "r²SCAN+rVV10": 275.0, "optB88-vdW": 275.0, "RPBE": 0.0}, {"member": "Si2H6", "note": "With no Hubbard U, rev-vdW-DF2 forms CoO from its elements with a static energy of -1.58 eV, 32% less in size than r²SCAN+rVV10's -2.33, so it may miss an oxide. The precursor's carbon has no sink in the model's main runs, so any that stays shuts the face, and limits the growth by assumption. A lack of deposition by the precursor alone, or a window's upper end, is therefore no sign that it's stable. In the other limit, if its carbon can also become graphite with no barrier, which may be too easy, the precursor alone first goes on depositing at 150 °C in rev-vdW-DF2. Only bare C atoms and chains become graphite, so any other fragments can jam the face, and delay that by over 100 K. Each functional takes free Co(acac)2 at its own lowest spin, with 1 unpaired electron in rev-vdW-DF2, but 3 in r²SCAN+rVV10. On the face they all began from rev-vdW-DF2's spin, so one that favours another may bind it too weakly, by up to several tenths of an eV. Near or below the simulated amounts of C*, DFT's layers rebuild the face or react, so their saturation is unsure, and a real face may go on reacting.", "rev-vdW-DF2": 0.0, "r²SCAN+rVV10": 0.0, "optB88-vdW": 0.0, "RPBE": 0.0}, {"member": "SiH(CH3)3", "note": "With no Hubbard U, rev-vdW-DF2 forms CoO from its elements with a static energy of -1.58 eV, 32% less in size than r²SCAN+rVV10's -2.33, so it may miss an oxide. The precursor's carbon has no sink in the model's main runs, so any that stays shuts the face, and limits the growth by assumption. A lack of deposition by the precursor alone, or a window's upper end, is therefore no sign that it's stable. In the other limit, if its carbon can also become graphite with no barrier, which may be too easy, the precursor alone first goes on depositing at 150 °C in rev-vdW-DF2. Only bare C atoms and chains become graphite, so any other fragments can jam the face, and delay that by over 100 K. Each functional takes free Co(acac)2 at its own lowest spin, with 1 unpaired electron in rev-vdW-DF2, but 3 in r²SCAN+rVV10. On the face they all began from rev-vdW-DF2's spin, so one that favours another may bind it too weakly, by up to several tenths of an eV. Near or below the simulated amounts of C*, DFT's layers rebuild the face or react, so their saturation is unsure, and a real face may go on reacting.", "rev-vdW-DF2": 0.0, "r²SCAN+rVV10": 0.0, "optB88-vdW": 0.0, "RPBE": 0.0}, {"member": "SiH4", "note": "With no Hubbard U, rev-vdW-DF2 forms CoO from its elements with a static energy of -1.58 eV, 32% less in size than r²SCAN+rVV10's -2.33, so it may miss an oxide. The precursor's carbon has no sink in the model's main runs, so any that stays shuts the face, and limits the growth by assumption. A lack of deposition by the precursor alone, or a window's upper end, is therefore no sign that it's stable. In the other limit, if its carbon can also become graphite with no barrier, which may be too easy, the precursor alone first goes on depositing at 150 °C in rev-vdW-DF2. Only bare C atoms and chains become graphite, so any other fragments can jam the face, and delay that by over 100 K. Each functional takes free Co(acac)2 at its own lowest spin, with 1 unpaired electron in rev-vdW-DF2, but 3 in r²SCAN+rVV10. On the face they all began from rev-vdW-DF2's spin, so one that favours another may bind it too weakly, by up to several tenths of an eV. Near or below the simulated amounts of C*, DFT's layers rebuild the face or react, so their saturation is unsure, and a real face may go on reacting.", "rev-vdW-DF2": 0.0, "r²SCAN+rVV10": 0.0, "optB88-vdW": 0.0, "RPBE": 0.0}, {"member": "Zn(C2H5)2", "note": "With no Hubbard U, rev-vdW-DF2 forms CoO from its elements with a static energy of -1.58 eV, 32% less in size than r²SCAN+rVV10's -2.33, so it may miss an oxide. The precursor's carbon has no sink in the model's main runs, so any that stays shuts the face, and limits the growth by assumption. A lack of deposition by the precursor alone, or a window's upper end, is therefore no sign that it's stable. In the other limit, if its carbon can also become graphite with no barrier, which may be too easy, the precursor alone first goes on depositing at 150 °C in rev-vdW-DF2. Only bare C atoms and chains become graphite, so any other fragments can jam the face, and delay that by over 100 K. Zn leaves as fast as its vapour pressure in the model allows at 50 to 200 °C in rev-vdW-DF2; 200 to 650 °C in r²SCAN+rVV10; 50 to 175 °C in optB88-vdW. That rate is an upper bound, and the pressure can be several powers of ten off, so any etching, onset or end of growth there is unsure. Each functional takes free Co(acac)2 at its own lowest spin, with 1 unpaired electron in rev-vdW-DF2, but 3 in r²SCAN+rVV10. On the face they all began from rev-vdW-DF2's spin, so one that favours another may bind it too weakly, by up to several tenths of an eV. Near or below the simulated amounts of C*, DFT's layers rebuild the face or react, so their saturation is unsure, and a real face may go on reacting.", "rev-vdW-DF2": 0.0, "r²SCAN+rVV10": 0.0, "optB88-vdW": 0.0, "RPBE": 0.0}, {"member": "chd", "note": "With no Hubbard U, rev-vdW-DF2 forms CoO from its elements with a static energy of -1.58 eV, 32% less in size than r²SCAN+rVV10's -2.33, so it may miss an oxide. The precursor's carbon has no sink in the model's main runs, so any that stays shuts the face, and limits the growth by assumption. A lack of deposition by the precursor alone, or a window's upper end, is therefore no sign that it's stable. In the other limit, if its carbon can also become graphite with no barrier, which may be too easy, the precursor alone first goes on depositing at 150 °C in rev-vdW-DF2. Only bare C atoms and chains become graphite, so any other fragments can jam the face, and delay that by over 100 K. Each functional takes free Co(acac)2 at its own lowest spin, with 1 unpaired electron in rev-vdW-DF2, but 3 in r²SCAN+rVV10. On the face they all began from rev-vdW-DF2's spin, so one that favours another may bind it too weakly, by up to several tenths of an eV. Near or below the simulated amounts of C*, DFT's layers rebuild the face or react, so their saturation is unsure, and a real face may go on reacting.", "rev-vdW-DF2": 0.0, "r²SCAN+rVV10": 0.0, "optB88-vdW": 0.0, "RPBE": 0.0}], "agreement": {"margin": 25.0, "all methods but RPBE": {"on_each_member's_sign": {"agree": 12, "disagree": 0, "too_close_to_tell": 17}, "on_each_pair's_order": {"agree": 214, "disagree": 0, "too_close_to_tell": 192}}, "all methods": {"on_each_member's_sign": {"agree": 0, "disagree": 0, "too_close_to_tell": 29}, "on_each_pair's_order": {"agree": 0, "disagree": 0, "too_close_to_tell": 406}}, "r²SCAN+rVV10 against rev-vdW-DF2": {"on_each_member's_sign": {"agree": 12, "disagree": 0, "too_close_to_tell": 17}, "on_each_pair's_order": {"agree": 236, "disagree": 0, "too_close_to_tell": 170}, "mean_difference": -19.8, "mean_absolute_difference_as_percent_of_the_mean_size": 22.8, "mean_absolute_difference_in_changes_between_members_as_percent_of_their_mean_size": 26.9}, "optB88-vdW against rev-vdW-DF2": {"on_each_member's_sign": {"agree": 14, "disagree": 0, "too_close_to_tell": 15}, "on_each_pair's_order": {"agree": 244, "disagree": 0, "too_close_to_tell": 162}, "mean_difference": 3.45, "mean_absolute_difference_as_percent_of_the_mean_size": 17.8, "mean_absolute_difference_in_changes_between_members_as_percent_of_their_mean_size": 23.9}, "RPBE against rev-vdW-DF2": {"on_each_member's_sign": {"agree": 0, "disagree": 0, "too_close_to_tell": 29}, "on_each_pair's_order": {"agree": 0, "disagree": 0, "too_close_to_tell": 406}, "mean_difference": -87.1, "mean_absolute_difference_as_percent_of_the_mean_size": 100.0, "mean_absolute_difference_in_changes_between_members_as_percent_of_their_mean_size": 100.0}}}]}